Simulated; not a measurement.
{"formula": "Cu(H3PO4)2(H2PO4)2", "space_group": "P-1", "property": "effective masses", "method": {"name": "r²SCAN+rVV10 without spin–orbit coupling or phonons, as the bare bands' conductivity masses, averaged over each edge's carriers at 300 K", "program": "The DFT code and BoltzTraP2 26.3.1"}, "notes": ["A carrier's mass is the harmonic mean over directions.", "The distance to the next band is the least at one k-point, among the states within 0.1 eV of the edge.", "The moments are held in their order, which a real crystal may have lost at 300 K. Another order, even of nearly the same energy, can halve or double a heavy mass.", "Values are capped at 50 mₑ. A heavier mass is only rough, and the interpolation's noise can make it far too light.", "The remaining notes are on the crystal's structure and ground state.", "Without a U, the gap in r²SCAN+rVV10 of a compound with moments on an open d shell can be several times too narrow.", "r²SCAN+rVV10 can choose the wrong magnetic order, or give one to a crystal that really has none."], "caution": "Some of these results are doubtful; see the notes after them.", "structure": {"cell": {"a": 5.175, "b": 7.365, "c": 7.923, "alpha": 106.85, "beta": 97.68, "gamma": 93.41}, "sites": [["Cu", "1a", 0, 0, 0], ["H", "2i", 0.0049, 0.4145, 0.2171], ["H", "2i", 0.0964, 0.1066, 0.4332], ["H", "2i", 0.3262, 0.2825, 0.9266], ["H", "2i", 0.4072, 0.9661, 0.296], ["H", "2i", 0.4274, 0.4631, 0.3435], ["P", "2i", 0.0413, 0.2812, 0.6995], ["P", "2i", 0.4243, 0.8026, 0.79], ["O", "2i", 0.1166, 0.5405, 0.2669], ["O", "2i", 0.1059, 0.2416, 0.5064], ["O", "2i", 0.11, 0.8886, 0.2776], ["O", "2i", 0.1673, 0.7908, 0.8626], ["O", "2i", 0.303, 0.3477, 0.8321], ["O", "2i", 0.3317, 0.1653, 0.0698], ["O", "2i", 0.4193, 0.9612, 0.6958], ["O", "2i", 0.4204, 0.6079, 0.6436]], "relaxed_in": "r²SCAN+rVV10", "starting_structure": "a guess, made by putting other elements into another crystal's structure, and relaxing or resizing it with learned potentials"}, "values": {"electron_mass_mₑ": "over 50", "electron_masses_by_direction_mₑ": {"at 18° from [1−1−1]": 30, "at 13° from [111]": "over 50", "at 5° from [01−1]": "over 50"}, "electron_density_of_states_mass_mₑ": 18, "effective_density_of_conduction_states_at_300_K_per_cm3": 1.9e+21, "distance_to_the_next_conduction_band_of_its_spin_eV": 3.57, "hole_mass_mₑ": "over 50", "hole_masses_by_direction_mₑ": {"at 6° from b": "over 50", "at 20° from [10−1]": "over 50", "at 23° from [101]": "over 50"}, "hole_density_of_states_mass_mₑ": 19, "effective_density_of_valence_states_at_300_K_per_cm3": 2e+21, "distance_to_the_next_valence_band_of_its_spin_eV": 0.15}, "ground_state": {"method": "r²SCAN+rVV10", "program": "dft", "energy_above_hull_meV_per_atom": 0, "magnetic_order": "antiferromagnetic"}, "notes_on_the_results": {"notes": ["Electrons: 29.9 mₑ at 18° from [1−1−1], 130 at 13° from [111] and 11000 at 5° from [01−1], with a harmonic mean of 73. Their density-of-states mass, with all bands and valleys, is 18.0 mₑ. At the edge's own wavevector, the next band of its spin lies 5.12 eV higher. Among the states within 0.1 eV of the edge, that vertical distance falls to about 3.57 eV.", "Holes: 81 mₑ at 6° from b, 180 at 20° from [10−1] and 260 at 23° from [101], with a harmonic mean of 140. Their density-of-states mass, with all bands and valleys, is 18.6 mₑ. At the edge's own wavevector, the next band of its spin lies 0.17 eV lower. Among the states within 0.1 eV of the edge, that vertical distance falls to about 0.15 eV.", "HSE06 puts a band edge in another valley, so the masses may differ from these.", "The gap of these bands, 2.01 eV, is well under HSE06's, 4.70, but HSE06 can overstate the gaps of such compounds, so either may be the nearer.", "The magnetic cell is twice as large as the crystal's primitive cell. That folds the bands, so the next band can be the same one, brought from another wavevector."], "on_the_method": {"known_error": "We have no test on magnets or on bands as narrow as its electrons' and holes', whose masses depend strongly on the functional, and whose real carriers often hop as small polarons."}}, "run_times": {"this_property": ["r²SCAN+rVV10 single point with band energies, 5 runs (62 atoms, 72 k-points, spin-polarised): from 85 s (bands at 51 k-points) to 7.9 min (bands at 320 k-points) on 16 vCPUs (Intel Xeon), summing to 19 min.", "BoltzTraP2, band interpolation and Boltzmann transport (62 atoms, 6 bands, 112 irreducible k-points): 3 s on 4 vCPUs (AMD EPYC).", "Together these used 5.2 vCPU-hours."]}}